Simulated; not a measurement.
{"material": "R-3m BaGeF₆(01-12) on F-43m GaAs(110)", "family": "junctions of semiconductors and insulators", "design": {"substrate": "GaAs", "film": "BaGeF6", "fit": 1}, "method": "One abrupt interface between two stoichiometric slabs in vacuum, at 0 K, with the film strained to the substrate. Indices are on the axes of each space group's standard setting. Each crystal was relaxed beforehand in r²SCAN+rVV10 in VASP. The learned potential PET-MAD ranked its faces and endings, and with D3 chose the arrangement, and but for magnetic metals and some other magnets set the film's thinning and inner displacements and each slab's far face, which DFT holds as they are. r²SCAN+rVV10 in our DFT code (PAW, 480 eV, dipole correction) relaxed up to 6 Å on each side of the interface, and the same atoms of each slab alone, for up to three pairs of endings. The values are those of the pair with the highest work of separation less the cost of its two cuts, which is the potential's less what the bare slabs gain in DFT. Band edges are those of the unstrained bulk crystals in HSE06, plus any spin–orbit shift from r²SCAN in VASP, lined up by the atoms' potentials in each slab's middle, and followed to the interface along any field there.", "check_against_measurements": {"summary": "The valence offsets were compared with published measurements on 103 pairs, whatever face was measured, and the conduction offsets on 40, many of them derived from measured gaps. They were 0.91 and 0.93 eV off (root mean square). Half of the valence offsets were within 0.38 eV, but 19 missed by over 1 eV, and the worst by 3.9 eV. Sorted afterwards, those with a face that is said to be made neutral by a partly filled plane, or with a warning of a field, did no better than predicting no change, and those with a gap of over 6 eV were about 1.2 eV off. The work and the dipole are unchecked. About a fifth of the library was added after this comparison: most of its magnets, ordered alloys and semimetals, every crystal of over 24 atoms, and those with Pr, Nd or a noble gas.", "properties": {"valence offset": {"bar": "missed, with a mean error in a change of 0.92 eV, against a bar of 0.35 and 1.76 for predicting no change", "least_change_taken_as_resolved": "0.95 eV"}, "conduction offset": {"bar": "missed, with a mean error in a change of 0.70 eV, against a bar of 0.35 and 1.42 for predicting no change", "least_change_taken_as_resolved": "0.95 eV"}}}, "known_limit": "Our DFT code often warns that a k-mesh, which is shifted off Γ, lacks the crystal's symmetry. For 107 bulk crystals with that warning, the HSE06 gaps were within 0.1 eV of VASP's. Its effect on the slabs is untested.", "warnings": ["Nothing tests how far the two crystals would react in time, or whether this interface could be grown. Other faces, endings or oxygen contents can give very different values."], "caution": "Some of these results are doubtful; see the notes after them.", "substrate": {"formula": "GaAs", "space_group": "F-43m", "lattice_lengths_A": [5.65, 5.65, 5.65], "face": "(110)", "cells_in_the_ending": 1, "outer_planes_before_relaxing": "GaAs, GaAs at 2.0 Å", "on_the_relaxed_bare_face": "each element's outermost atom lies at a depth of 0.0 Å for As and 0.7 Å for Ga", "hse06_gap_eV": 1.31, "r2scan_rvv10_gap_without_spin_orbit_coupling_eV": 1.02, "spin_orbit_coupling_included": true, "bare_ionisation_energy_eV": 5.17, "bare_electron_affinity_eV": 3.86}, "film": {"formula": "BaGeF6", "space_group": "R-3m", "lattice_lengths_A": [7.271, 7.271, 7.058], "face": "(01-12)", "cells_in_the_ending": 1, "outer_planes_before_relaxing": "F, F₂ at 1.1 Å, BaGe at 1.6 Å, F₂ at 2.2 Å (the cut goes through a plane of F₂, and leaves it partly filled, with F)", "on_the_relaxed_bare_face": "each element's outermost atom lies at a depth of 0.0 Å for F, 1.5 Å for Ge and 1.8 Å for Ba", "note": "The lattice lengths are the unstrained crystal's, and the bare levels the strained film's.", "hse06_gap_eV": 8.56, "r2scan_rvv10_gap_without_spin_orbit_coupling_eV": 7.0, "spin_orbit_coupling_included": true, "bare_ionisation_energy_eV": 10.59, "bare_electron_affinity_eV": 2.03}, "fit": "2 cells of BaGeF₆(01-12) on 3 of GaAs(110), with [2-1-10] along [1-1-2], in 67.7 Å² and 168 atoms; the film is strained by +1.7% and −4.8% in the plane and +1.2% along its normal", "values": {"valence_offset_eV": -5.96, "conduction_offset_eV": 1.29, "work_of_separation_J_per_m2": 0.34, "shortest_distance_across_A": 2.2, "interface_dipole_eV": -0.54, "alignment": "straddling (type I), with the lower conduction edge in GaAs and the higher valence edge in GaAs"}, "standard_errors": {}, "definitions": {"valence_offset_eV": "The film's valence edge less the substrate's.", "conduction_offset_eV": "The film's conduction edge less the substrate's.", "work_of_separation_J_per_m2": "The energy to part the interface into two relaxed slabs, with the film still strained.", "shortest_distance_across_A": "The shortest distance between an atom of the substrate and one of the film.", "interface_dipole_eV": "How far joining raises the film's levels against the substrate's, from where a common vacuum level puts them."}, "search": ["the learned potential PET-MAD, with D3's dispersion, relaxed 32 placings, and has a work of separation of 0.39 J/m² for this one", "GaAs ends, before relaxing and in one cell of its face, in GaAs, GaAs at 2.0 Å", "BaGeF₆ ends, before relaxing and in one cell of its face, in F, F₂ at 1.1 Å, BaGe at 1.6 Å, F₂ at 2.2 Å (the cut goes through a plane of F₂, and leaves it partly filled, with F)"], "other_endings": [], "bonding": "shortest distance across 2.20 Å (F–Ga, the film's atom first); contacts within 1.17 times their covalent radii and 0.7 Å of both atoms' shortest: Ba–As 3.0 per nm² at 3.63–3.78 Å, Ba–Ga 1.5 per nm² at 3.93 Å", "structure": {"cell_A": [[3.995, 5.65, 0.0], [-7.99, 5.65, 0.0], [0.0, 0.0, 56.0]], "symbols": "Ga As Ga As Ga As Ga As Ga As Ga As Ga As Ga As Ga As Ga As Ga As Ga As Ga As Ga As Ga As Ga As Ga As Ga As Ga As Ga As Ga As Ga As Ga As Ga As Ga As Ga As Ga As Ga As Ga As Ga As Ga As Ga As Ga As Ga As Ga As Ga As F F F Ba Ge F F F F F F Ba Ge F F F F F F Ba Ge F F F F F F Ba Ge F F F F F F Ba Ge F F F F F F Ba Ge F F F F F F Ba Ge F F F F F F Ba Ge F F F F F F Ba Ge F F F F F F Ba Ge F F F F F F Ba Ge F F F F F F Ba Ge F F F", "substrate_atoms": 72, "positions_from_the_learned_potential_A": [[-2.0, 8.07, 7.28], [-4.0, 6.88, 6.61], [-4.0, 5.66, 8.76], [-6.0, 4.25, 8.86], [-2.0, 8.46, 10.86], [-4.0, 7.04, 10.83], [-3.99, 5.65, 12.84], [-5.99, 4.24, 12.84], [-2.0, 8.47, 14.84], [-3.99, 7.06, 14.84], [-3.99, 5.65, 16.84], [-5.99, 4.24, 16.84], [-2.0, 8.47, 18.83], [-3.99, 7.06, 18.83], [-3.99, 5.65, 20.83], [-5.99, 4.24, 20.83], [-2.0, 8.47, 22.83], [-3.99, 7.06, 22.83], [-3.99, 5.64, 24.81], [-6.0, 4.25, 24.79], [-1.95, 8.49, 26.79], [-4.0, 7.12, 26.76], [-3.98, 5.26, 28.27], [-1.87, 9.61, 28.93], [-6.0, 8.07, 7.28], [-0.01, 1.23, 6.61], [-0.0, 0.01, 8.76], [1.99, 4.25, 8.86], [-5.99, 8.46, 10.86], [-0.0, 1.39, 10.83], [-7.99, 5.65, 12.84], [2.0, 4.24, 12.84], [2.0, 2.82, 14.84], [0.0, 1.41, 14.84], [0.0, 0.0, 16.84], [2.0, 4.24, 16.84], [2.0, 2.82, 18.83], [0.0, 1.41, 18.83], [-7.99, 5.65, 20.83], [2.0, 4.24, 20.83], [2.0, 2.82, 22.83], [0.0, 1.41, 22.83], [3.97, 5.65, 24.86], [1.99, 4.19, 24.84], [1.92, 2.82, 26.91], [-0.03, 1.34, 26.93], [-3.98, 10.79, 28.64], [1.89, 4.02, 29.02], [-2.0, 2.42, 7.28], [-0.01, 6.88, 6.61], [-0.0, 5.66, 8.76], [-2.0, 4.25, 8.86], [-2.0, 2.81, 10.86], [-0.0, 7.04, 10.83], [0.0, 5.65, 12.84], [-2.0, 4.24, 12.84], [-2.0, 2.82, 14.84], [0.0, 7.06, 14.84], [0.0, 5.65, 16.84], [-2.0, 4.24, 16.84], [-2.0, 2.82, 18.83], [0.0, 7.06, 18.83], [0.0, 5.65, 20.83], [-2.0, 4.24, 20.83], [-2.0, 2.82, 22.83], [0.0, 7.06, 22.83], [0.03, 5.63, 24.81], [-1.98, 4.22, 24.85], [-1.95, 2.86, 26.94], [0.05, 7.1, 26.74], [0.02, 5.56, 28.59], [-1.96, 4.19, 29.04], [-1.98, 4.53, 49.39], [1.26, 3.95, 48.43], [-0.34, 1.76, 48.4], [1.28, 6.5, 47.63], [-2.68, 5.06, 47.89], [-2.46, 3.38, 47.14], [-1.0, 5.37, 47.17], [-0.73, 7.89, 46.22], [-3.3, 5.55, 46.26], [-1.52, 1.53, 45.18], [1.02, 5.2, 45.16], [-1.34, 4.12, 44.67], [-1.31, 8.33, 44.57], [-1.08, 6.65, 43.99], [-3.63, 2.99, 44.01], [-3.35, 5.53, 43.14], [2.09, 5.94, 42.94], [-0.15, 4.8, 42.06], [-1.57, 2.77, 42.06], [0.09, 7.35, 41.48], [0.09, 3.11, 41.48], [-3.66, 4.25, 40.9], [-2.25, 6.28, 40.9], [2.08, 5.93, 40.03], [-0.47, 3.52, 39.82], [-2.72, 2.37, 38.95], [-0.14, 5.99, 38.94], [-2.48, 4.92, 38.36], [1.52, 6.34, 38.37], [-2.23, 7.48, 37.78], [-4.81, 3.85, 37.79], [-0.49, 3.5, 36.91], [0.96, 6.74, 36.7], [-1.24, 5.62, 35.83], [-2.75, 3.67, 35.83], [-1.06, 8.18, 35.28], [-1.07, 3.94, 35.27], [-0.9, 2.27, 34.65], [0.59, 4.23, 34.62], [0.76, 6.99, 33.63], [-1.69, 4.39, 33.62], [-3.57, 3.23, 31.88], [-1.36, 7.23, 32.32], [0.38, 2.8, 32.17], [0.39, 7.09, 31.87], [0.18, 5.31, 31.76], [-1.88, 1.43, 31.47], [-0.02, 7.03, 30.06], [-5.97, 7.35, 49.39], [-2.73, 6.78, 48.43], [-4.34, 4.58, 48.4], [-2.71, 9.32, 47.63], [1.32, 2.23, 47.89], [-6.45, 6.21, 47.14], [-5.0, 8.19, 47.17], [3.27, 5.06, 46.22], [0.69, 2.72, 46.26], [-5.51, 4.35, 45.18], [-2.97, 8.02, 45.16], [-5.33, 6.94, 44.67], [2.69, 5.5, 44.57], [-5.07, 9.48, 43.99], [-7.63, 5.81, 44.01], [0.64, 2.71, 43.14], [-1.9, 8.77, 42.94], [-4.15, 7.62, 42.06], [-5.57, 5.59, 42.06], [-3.91, 10.17, 41.48], [-3.91, 5.94, 41.48], [0.33, 1.43, 40.9], [1.75, 3.45, 40.9], [-1.92, 8.76, 40.03], [-4.46, 6.34, 39.82], [-6.71, 5.2, 38.95], [-4.13, 8.82, 38.94], [-6.47, 7.75, 38.36], [-2.48, 9.16, 38.37], [1.76, 4.65, 37.78], [-0.82, 1.03, 37.79], [-4.48, 6.33, 36.91], [-3.03, 9.57, 36.7], [-5.23, 8.43, 35.84], [-6.72, 6.49, 35.76], [2.91, 5.33, 35.33], [-5.03, 6.76, 35.26], [-4.91, 5.08, 34.6], [-3.32, 6.93, 34.72], [-3.26, 9.33, 33.76], [-5.48, 7.29, 33.58], [0.27, 0.38, 33.11], [2.61, 4.32, 32.51], [-3.51, 5.81, 32.23], [-3.62, 10.12, 32.19], [-3.68, 8.57, 31.31], [-5.88, 4.75, 31.91], [-7.87, 5.58, 30.7]], "relaxed_positions_A": [[-2.0, 8.07, 7.28], [-4.0, 6.88, 6.61], [-4.0, 5.66, 8.76], [-6.0, 4.25, 8.86], [-2.0, 8.46, 10.86], [-4.0, 7.04, 10.83], [-3.99, 5.65, 12.84], [-5.99, 4.24, 12.84], [-2.0, 8.47, 14.84], [-3.99, 7.06, 14.84], [-3.99, 5.65, 16.84], [-5.99, 4.24, 16.84], [-2.0, 8.47, 18.83], [-3.99, 7.06, 18.83], [-3.99, 5.65, 20.83], [-5.99, 4.24, 20.83], [-2.0, 8.47, 22.83], [-3.99, 7.06, 22.83], [-3.99, 5.64, 24.8], [-6.0, 4.25, 24.8], [-1.95, 8.49, 26.79], [-4.0, 7.13, 26.77], [-3.99, 5.27, 28.27], [-1.9, 9.62, 28.93], [-6.0, 8.07, 7.28], [-0.01, 1.23, 6.61], [-0.0, 0.01, 8.76], [1.99, 4.25, 8.86], [-5.99, 8.46, 10.86], [-0.0, 1.39, 10.83], [-7.99, 5.65, 12.84], [2.0, 4.24, 12.84], [2.0, 2.82, 14.84], [0.0, 1.41, 14.84], [0.0, 0.0, 16.84], [2.0, 4.24, 16.84], [2.0, 2.82, 18.83], [0.0, 1.41, 18.83], [-7.99, 5.65, 20.83], [2.0, 4.24, 20.83], [2.0, 2.82, 22.83], [0.0, 1.41, 22.83], [3.97, 5.66, 24.85], [1.99, 4.2, 24.85], [1.93, 2.83, 26.9], [-0.03, 1.36, 26.92], [-3.98, 10.82, 28.58], [1.9, 4.04, 29.02], [-2.0, 2.42, 7.28], [-0.01, 6.88, 6.61], [-0.0, 5.66, 8.76], [-2.0, 4.25, 8.86], [-2.0, 2.81, 10.86], [-0.0, 7.04, 10.83], [0.0, 5.65, 12.84], [-2.0, 4.24, 12.84], [-2.0, 2.82, 14.84], [0.0, 7.06, 14.84], [0.0, 5.65, 16.84], [-2.0, 4.24, 16.84], [-2.0, 2.82, 18.83], [0.0, 7.06, 18.83], [0.0, 5.65, 20.83], [-2.0, 4.24, 20.83], [-2.0, 2.82, 22.83], [0.0, 7.06, 22.83], [0.03, 5.64, 24.8], [-1.98, 4.23, 24.86], [-1.96, 2.88, 26.95], [0.05, 7.11, 26.75], [0.02, 5.54, 28.58], [-1.97, 4.21, 29.07], [-1.98, 4.54, 49.35], [1.25, 3.96, 48.39], [-0.35, 1.77, 48.36], [1.28, 6.51, 47.58], [-2.68, 5.07, 47.85], [-2.46, 3.39, 47.1], [-1.01, 5.38, 47.13], [-0.73, 7.9, 46.18], [-3.31, 5.56, 46.21], [-1.53, 1.54, 45.14], [1.02, 5.21, 45.12], [-1.34, 4.13, 44.63], [-1.31, 8.34, 44.52], [-1.08, 6.66, 43.94], [-3.64, 3.0, 43.96], [-3.36, 5.54, 43.1], [2.09, 5.96, 42.89], [-0.16, 4.81, 42.02], [-1.58, 2.78, 42.02], [0.08, 7.36, 41.44], [0.08, 3.12, 41.44], [-3.67, 4.26, 40.85], [-2.26, 6.29, 40.86], [2.07, 5.94, 39.98], [-0.47, 3.53, 39.78], [-2.72, 2.38, 38.91], [-0.14, 6.0, 38.9], [-2.48, 4.93, 38.32], [1.51, 6.35, 38.32], [-2.24, 7.49, 37.74], [-4.82, 3.86, 37.74], [-0.49, 3.52, 36.87], [0.96, 6.75, 36.66], [-1.25, 5.63, 35.83], [-2.76, 3.68, 35.82], [-1.07, 8.19, 35.18], [-1.08, 3.96, 35.22], [-0.92, 2.29, 34.61], [0.58, 4.23, 34.6], [0.76, 6.91, 33.66], [-1.71, 4.44, 33.61], [-3.57, 3.23, 32.02], [-1.36, 7.24, 32.42], [0.38, 2.79, 32.07], [0.39, 7.09, 31.88], [0.16, 5.31, 31.79], [-1.87, 1.44, 31.52], [-0.04, 7.11, 30.12], [-5.98, 7.36, 49.35], [-2.74, 6.79, 48.39], [-4.34, 4.59, 48.36], [-2.72, 9.33, 47.58], [1.31, 2.25, 47.85], [-6.46, 6.22, 47.1], [-5.0, 8.2, 47.13], [3.26, 5.07, 46.18], [0.68, 2.73, 46.21], [-5.52, 4.36, 45.14], [-2.98, 8.03, 45.12], [-5.34, 6.95, 44.63], [2.68, 5.51, 44.52], [-5.08, 9.49, 43.94], [-7.63, 5.82, 43.96], [0.64, 2.72, 43.1], [-1.91, 8.78, 42.89], [-4.15, 7.63, 42.02], [-5.57, 5.61, 42.02], [-3.91, 10.18, 41.44], [-3.91, 5.95, 41.44], [0.33, 1.44, 40.85], [1.74, 3.46, 40.86], [-1.92, 8.77, 39.98], [-4.47, 6.35, 39.78], [-6.72, 5.21, 38.91], [-4.14, 8.83, 38.9], [-6.48, 7.76, 38.32], [-2.48, 9.17, 38.32], [1.76, 4.66, 37.74], [-0.82, 1.04, 37.74], [-4.49, 6.34, 36.87], [-3.04, 9.58, 36.66], [-5.24, 8.44, 35.82], [-6.73, 6.51, 35.75], [2.89, 5.35, 35.24], [-5.04, 6.77, 35.21], [-4.91, 5.1, 34.57], [-3.32, 6.94, 34.69], [-3.27, 9.37, 33.77], [-5.48, 7.32, 33.54], [0.28, 0.4, 33.12], [2.61, 4.34, 32.54], [-3.5, 5.82, 32.13], [-3.62, 10.14, 32.18], [-3.69, 8.57, 31.35], [-5.86, 4.74, 31.94], [-7.88, 5.59, 30.74]], "largest_force_eV_per_A": 0.148}, "notes_on_the_results": {"warnings": ["BaGeF₆'s bare levels, and so the dipole, are those of its partly filled plane, and may be far from a real surface's. So may the line-up, where the crystals hardly bond."]}, "run_times": ["structure search with the learned potential PET-MAD and D3 (168 atoms): 435 s on 16 vCPUs (Intel Xeon).", "r²SCAN+rVV10 potentials and edges of a bulk crystal in our DFT code, 2 runs (2 to 8 atoms): 5 to 9 s each on 16 vCPUs (AMD EPYC, Intel Xeon).", "HSE06 band edges of a bulk crystal in our DFT code, 2 runs (2 to 8 atoms): 10 to 11 s each on 16 vCPUs (Intel Xeon).", "r²SCAN+rVV10 relaxation of a slab in our DFT code, 3 runs (72 to 168 atoms): 41 to 652 s each on 16 vCPUs (AMD EPYC, Intel Xeon).", "r²SCAN+rVV10 single point of a slab in our DFT code, 3 runs (72 to 168 atoms): 45 to 216 s each on 16 vCPUs (AMD EPYC)."]}